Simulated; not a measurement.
{"series": "On GaF₃(01-12) with one added GaF₃ unit, one Ga atom takes 2 of a neutral base", "what_changes": "the ligand", "about": "These values are gathered from the members' own records, and the series may have further members that aren't given here. A pair of members is compared in the methods that have both. The methods disagree on it if two put it in opposite orders, each by more than any stated margin, and it's otherwise too close to tell if one is within that margin. Signs are counted likewise. A percentage is null where the mean size is within the margin. Agreement between methods doesn't show that they're right.", "quantities": [{"quantity": "the energy to take up the last ligand, in eV", "methods_and_checks": ["A model of a step in thermal atomic layer etching. Materials and reagents are varied systematically, so this pair needn't be a known or workable etch. Each value is the energy of its equation's right side less the left, so a large positive one is a very unfavourable step. What isn't in square brackets is a gas. Each gas is the one written molecule, though some would condense or form dimers, as those of Al and Ga do strongly. Plane-wave PAW DFT, with no zero-point terms. Learned potentials proposed the structures, r²SCAN+rVV10 converged them, and any other method is a single point on those. RPBE has no dispersion term, so can put a state that dispersion binds, as it does a large adsorbed molecule, far too high. This sort of step hasn't been checked against measurements on surfaces. With two or more ligands on the atom, one search alone can miss a far lower form. "], "members": [{"member": "NH₃", "note": "[Ga with 1 NH₃] + NH₃ → [Ga with 2 NH₃].", "r²SCAN+rVV10": -1.76, "HSE06-D3(BJ)": -1.57, "rev-vdW-DF2": -1.57, "RPBE": -0.99, "ωB97M-V": -1.7}, {"member": "PMe₃", "note": "[Ga with 1 PMe₃] + PMe₃ → [Ga with 2 PMe₃]. With 2 PMe₃, the Ga atom has moved 2.1 Å from its site, and is already partly removed. PMe₃ is trimethylphosphine. By a learned potential, the surface with 2 PMe₃ on its Ga atom is metastable by about 1.6 eV.", "r²SCAN+rVV10": -1.57, "HSE06-D3(BJ)": -1.56, "rev-vdW-DF2": -1.42, "RPBE": -0.6, "ωB97M-V": -1.47}], "agreement": {"margin": 0.03, "all methods but RPBE": {"on_each_member's_sign": {"agree": 2, "disagree": 0}, "on_each_pair's_order": {"agree": 0, "disagree": 0, "too_close_to_tell": 1}}, "all methods": {"on_each_member's_sign": {"agree": 2, "disagree": 0}, "on_each_pair's_order": {"agree": 0, "disagree": 0, "too_close_to_tell": 1}}, "HSE06-D3(BJ) against r²SCAN+rVV10": {"on_each_member's_sign": {"agree": 2, "disagree": 0}, "on_each_pair's_order": {"agree": 0, "disagree": 0, "too_close_to_tell": 1}, "mean_difference": 0.1, "mean_absolute_difference_as_percent_of_the_mean_size": 6.0, "mean_absolute_difference_in_changes_between_members_as_percent_of_their_mean_size": 94.7}, "rev-vdW-DF2 against r²SCAN+rVV10": {"on_each_member's_sign": {"agree": 2, "disagree": 0}, "on_each_pair's_order": {"agree": 1, "disagree": 0}, "mean_difference": 0.17, "mean_absolute_difference_as_percent_of_the_mean_size": 10.2, "mean_absolute_difference_in_changes_between_members_as_percent_of_their_mean_size": 21.1}, "ωB97M-V against r²SCAN+rVV10": {"on_each_member's_sign": {"agree": 2, "disagree": 0}, "on_each_pair's_order": {"agree": 1, "disagree": 0}, "mean_difference": 0.08, "mean_absolute_difference_as_percent_of_the_mean_size": 4.8, "mean_absolute_difference_in_changes_between_members_as_percent_of_their_mean_size": 21.1}, "RPBE against r²SCAN+rVV10": {"on_each_member's_sign": {"agree": 2, "disagree": 0}, "on_each_pair's_order": {"agree": 1, "disagree": 0}, "mean_difference": 0.87, "mean_absolute_difference_as_percent_of_the_mean_size": 52.3, "mean_absolute_difference_in_changes_between_members_as_percent_of_their_mean_size": 105.3}}}, {"quantity": "the energy for the atom to leave with its ligands, in eV", "methods_and_checks": ["A model of a step in thermal atomic layer etching. Materials and reagents are varied systematically, so this pair needn't be a known or workable etch. Each value is the energy of its equation's right side less the left, so a large positive one is a very unfavourable step. What isn't in square brackets is a gas. Each gas is the one written molecule, though some would condense or form dimers, as those of Al and Ga do strongly. Plane-wave PAW DFT, with no zero-point terms. Learned potentials proposed the structures, r²SCAN+rVV10 converged them, and any other method is a single point on those. RPBE has no dispersion term, so can put a state that dispersion binds, as it does a large adsorbed molecule, far too high. This sort of step hasn't been checked against measurements on surfaces. With two or more ligands on the atom, one search alone can miss a far lower form. "], "members": [{"member": "NH₃", "note": "[Ga with 2 NH₃] → [vacancy] + GaF₃(NH₃)₂.", "r²SCAN+rVV10": 3.81, "HSE06-D3(BJ)": 3.35, "rev-vdW-DF2": 3.16, "RPBE": 1.6, "ωB97M-V": 3.63}, {"member": "PMe₃", "note": "[Ga with 2 PMe₃] → [vacancy] + GaF₃(PMe₃)₂. With 2 PMe₃, the Ga atom has moved 2.1 Å from its site, and is already partly removed. By a learned potential, the surface with 2 PMe₃ on its Ga atom is metastable by about 1.6 eV.", "r²SCAN+rVV10": 3.99, "HSE06-D3(BJ)": 3.68, "rev-vdW-DF2": 3.32, "RPBE": 1.38, "ωB97M-V": 3.85}], "agreement": {"margin": 0.03, "all methods but RPBE": {"on_each_member's_sign": {"agree": 2, "disagree": 0}, "on_each_pair's_order": {"agree": 1, "disagree": 0}}, "all methods": {"on_each_member's_sign": {"agree": 2, "disagree": 0}, "on_each_pair's_order": {"agree": 0, "disagree": 1}}, "HSE06-D3(BJ) against r²SCAN+rVV10": {"on_each_member's_sign": {"agree": 2, "disagree": 0}, "on_each_pair's_order": {"agree": 1, "disagree": 0}, "mean_difference": -0.385, "mean_absolute_difference_as_percent_of_the_mean_size": 9.9, "mean_absolute_difference_in_changes_between_members_as_percent_of_their_mean_size": 83.3}, "rev-vdW-DF2 against r²SCAN+rVV10": {"on_each_member's_sign": {"agree": 2, "disagree": 0}, "on_each_pair's_order": {"agree": 1, "disagree": 0}, "mean_difference": -0.66, "mean_absolute_difference_as_percent_of_the_mean_size": 16.9, "mean_absolute_difference_in_changes_between_members_as_percent_of_their_mean_size": 11.1}, "ωB97M-V against r²SCAN+rVV10": {"on_each_member's_sign": {"agree": 2, "disagree": 0}, "on_each_pair's_order": {"agree": 1, "disagree": 0}, "mean_difference": -0.16, "mean_absolute_difference_as_percent_of_the_mean_size": 4.1, "mean_absolute_difference_in_changes_between_members_as_percent_of_their_mean_size": 22.2}, "RPBE against r²SCAN+rVV10": {"on_each_member's_sign": {"agree": 2, "disagree": 0}, "on_each_pair's_order": {"agree": 0, "disagree": 1}, "mean_difference": -2.41, "mean_absolute_difference_as_percent_of_the_mean_size": 61.8, "mean_absolute_difference_in_changes_between_members_as_percent_of_their_mean_size": 222.2}}}, {"quantity": "the energy of the whole removal from this site, in eV", "methods_and_checks": ["A model of a step in thermal atomic layer etching. Materials and reagents are varied systematically, so this pair needn't be a known or workable etch. Each value is the energy of its equation's right side less the left, so a large positive one is a very unfavourable step. What isn't in square brackets is a gas. Each gas is the one written molecule, though some would condense or form dimers, as those of Al and Ga do strongly. Plane-wave PAW DFT, with no zero-point terms. Learned potentials proposed the structures, r²SCAN+rVV10 converged them, and any other method is a single point on those. RPBE has no dispersion term, so can put a state that dispersion binds, as it does a large adsorbed molecule, far too high. This sort of step hasn't been checked against measurements on surfaces. With two or more ligands on the atom, one search alone can miss a far lower form. "], "members": [{"member": "NH₃", "note": "[surface] + 2 NH₃ → [vacancy] + GaF₃(NH₃)₂.", "r²SCAN+rVV10": 0.25, "HSE06-D3(BJ)": -0.09, "rev-vdW-DF2": -0.26, "RPBE": -0.98, "ωB97M-V": 0.19}, {"member": "PMe₃", "note": "[surface] + 2 PMe₃ → [vacancy] + GaF₃(PMe₃)₂.", "r²SCAN+rVV10": 0.36, "HSE06-D3(BJ)": -0.02, "rev-vdW-DF2": -0.17, "RPBE": -0.79, "ωB97M-V": 0.42}], "agreement": {"margin": 0.03, "all methods but RPBE": {"on_each_member's_sign": {"agree": 0, "disagree": 2}, "on_each_pair's_order": {"agree": 1, "disagree": 0}}, "all methods": {"on_each_member's_sign": {"agree": 0, "disagree": 2}, "on_each_pair's_order": {"agree": 1, "disagree": 0}}, "HSE06-D3(BJ) against r²SCAN+rVV10": {"on_each_member's_sign": {"agree": 0, "disagree": 1, "too_close_to_tell": 1}, "on_each_pair's_order": {"agree": 1, "disagree": 0}, "mean_difference": -0.36, "mean_absolute_difference_as_percent_of_the_mean_size": 118.0, "mean_absolute_difference_in_changes_between_members_as_percent_of_their_mean_size": 36.4}, "rev-vdW-DF2 against r²SCAN+rVV10": {"on_each_member's_sign": {"agree": 0, "disagree": 2}, "on_each_pair's_order": {"agree": 1, "disagree": 0}, "mean_difference": -0.52, "mean_absolute_difference_as_percent_of_the_mean_size": 170.5, "mean_absolute_difference_in_changes_between_members_as_percent_of_their_mean_size": 18.2}, "ωB97M-V against r²SCAN+rVV10": {"on_each_member's_sign": {"agree": 2, "disagree": 0}, "on_each_pair's_order": {"agree": 1, "disagree": 0}, "mean_difference": 0.0, "mean_absolute_difference_as_percent_of_the_mean_size": 19.7, "mean_absolute_difference_in_changes_between_members_as_percent_of_their_mean_size": 109.1}, "RPBE against r²SCAN+rVV10": {"on_each_member's_sign": {"agree": 0, "disagree": 2}, "on_each_pair's_order": {"agree": 1, "disagree": 0}, "mean_difference": -1.19, "mean_absolute_difference_as_percent_of_the_mean_size": 390.2, "mean_absolute_difference_in_changes_between_members_as_percent_of_their_mean_size": 72.7}}}, {"quantity": "the energy of the whole removal from the bulk crystal, in eV", "methods_and_checks": ["A model of a step in thermal atomic layer etching. Materials and reagents are varied systematically, so this pair needn't be a known or workable etch. Each value is the energy of its equation's right side less the left, so a large positive one is a very unfavourable step. What isn't in square brackets is a gas. Each gas is the one written molecule, though some would condense or form dimers, as those of Al and Ga do strongly. Plane-wave PAW DFT, with no zero-point terms. Learned potentials proposed the structures, r²SCAN+rVV10 converged them, and any other method is a single point on those. RPBE has no dispersion term, so can put a state that dispersion binds, as it does a large adsorbed molecule, far too high. This sort of step hasn't been checked against measurements on surfaces. With two or more ligands on the atom, one search alone can miss a far lower form. "], "members": [{"member": "NH₃", "note": "[Ga's share of the crystal] + 2 NH₃ → GaF₃(NH₃)₂.", "r²SCAN+rVV10": 0.18, "HSE06-D3(BJ)": -0.04, "rev-vdW-DF2": -0.2, "RPBE": -0.79, "ωB97M-V": 0.14}, {"member": "PMe₃", "note": "[Ga's share of the crystal] + 2 PMe₃ → GaF₃(PMe₃)₂.", "r²SCAN+rVV10": 0.29, "HSE06-D3(BJ)": 0.03, "rev-vdW-DF2": -0.11, "RPBE": -0.6, "ωB97M-V": 0.37}], "agreement": {"margin": 0.03, "all methods but RPBE": {"on_each_member's_sign": {"agree": 0, "disagree": 2}, "on_each_pair's_order": {"agree": 1, "disagree": 0}}, "all methods": {"on_each_member's_sign": {"agree": 0, "disagree": 2}, "on_each_pair's_order": {"agree": 1, "disagree": 0}}, "HSE06-D3(BJ) against r²SCAN+rVV10": {"on_each_member's_sign": {"agree": 0, "disagree": 1, "too_close_to_tell": 1}, "on_each_pair's_order": {"agree": 1, "disagree": 0}, "mean_difference": -0.24, "mean_absolute_difference_as_percent_of_the_mean_size": 102.1, "mean_absolute_difference_in_changes_between_members_as_percent_of_their_mean_size": 36.4}, "rev-vdW-DF2 against r²SCAN+rVV10": {"on_each_member's_sign": {"agree": 0, "disagree": 2}, "on_each_pair's_order": {"agree": 1, "disagree": 0}, "mean_difference": -0.39, "mean_absolute_difference_as_percent_of_the_mean_size": 166.0, "mean_absolute_difference_in_changes_between_members_as_percent_of_their_mean_size": 18.2}, "ωB97M-V against r²SCAN+rVV10": {"on_each_member's_sign": {"agree": 2, "disagree": 0}, "on_each_pair's_order": {"agree": 1, "disagree": 0}, "mean_difference": 0.02, "mean_absolute_difference_as_percent_of_the_mean_size": 25.5, "mean_absolute_difference_in_changes_between_members_as_percent_of_their_mean_size": 109.1}, "RPBE against r²SCAN+rVV10": {"on_each_member's_sign": {"agree": 0, "disagree": 2}, "on_each_pair's_order": {"agree": 1, "disagree": 0}, "mean_difference": -0.93, "mean_absolute_difference_as_percent_of_the_mean_size": 395.7, "mean_absolute_difference_in_changes_between_members_as_percent_of_their_mean_size": 72.7}}}]}